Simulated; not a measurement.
{"material": "Ibam SiSe₂(100) on P2₁2₁2₁ BaGeO₃(001)", "family": "junctions of semiconductors and insulators", "design": {"substrate": "BaGeO3", "film": "SiSe2", "fit": 1}, "method": "One abrupt interface between two stoichiometric slabs in vacuum, at 0 K, with the film strained to the substrate. Indices are on the axes of each space group's standard setting. Each crystal was relaxed beforehand in r²SCAN+rVV10 in VASP. The learned potential PET-MAD ranked its faces and endings, and with D3 chose the arrangement, and but for magnetic metals and some other magnets set the film's thinning and inner displacements and each slab's far face, which DFT holds as they are. r²SCAN+rVV10 in our DFT code (PAW, 480 eV, dipole correction) relaxed up to 6 Å on each side of the interface, and the same atoms of each slab alone, for up to three pairs of endings. The values are those of the pair with the highest work of separation less the cost of its two cuts, which is the potential's less what the bare slabs gain in DFT. Band edges are those of the unstrained bulk crystals in HSE06, plus any spin–orbit shift from r²SCAN in VASP, lined up by the atoms' potentials in each slab's middle, and followed to the interface along any field there.", "check_against_measurements": {"summary": "The valence offsets were compared with published measurements on 103 pairs, whatever face was measured, and the conduction offsets on 40, many of them derived from measured gaps. They were 0.91 and 0.93 eV off (root mean square). Half of the valence offsets were within 0.38 eV, but 19 missed by over 1 eV, and the worst by 3.9 eV. Sorted afterwards, those with a face that is said to be made neutral by a partly filled plane, or with a warning of a field, did no better than predicting no change, and those with a gap of over 6 eV were about 1.2 eV off. The work and the dipole are unchecked. About a fifth of the library was added after this comparison: most of its magnets, ordered alloys and semimetals, every crystal of over 24 atoms, and those with Pr, Nd or a noble gas.", "properties": {"valence offset": {"bar": "missed, with a mean error in a change of 0.92 eV, against a bar of 0.35 and 1.76 for predicting no change", "least_change_taken_as_resolved": "0.95 eV"}, "conduction offset": {"bar": "missed, with a mean error in a change of 0.70 eV, against a bar of 0.35 and 1.42 for predicting no change", "least_change_taken_as_resolved": "0.95 eV"}}}, "known_limit": "Our DFT code often warns that a k-mesh, which is shifted off Γ, lacks the crystal's symmetry. For 107 bulk crystals with that warning, the HSE06 gaps were within 0.1 eV of VASP's. Its effect on the slabs is untested.", "warnings": ["Nothing tests how far the two crystals would react in time, or whether this interface could be grown. Other faces, endings or oxygen contents can give very different values."], "substrate": {"formula": "BaGeO3", "space_group": "P2_12_12_1", "lattice_lengths_A": [4.594, 5.7, 12.793], "face": "(001)", "cells_in_the_ending": 1, "outer_planes_before_relaxing": "O, Ba at 0.5 Å, GeO at 1.2 Å, O at 1.6 Å", "on_the_relaxed_bare_face": "each element's outermost atom lies at a depth of 0.0 Å for O, 0.4 Å for Ba and 1.1 Å for Ge", "hse06_gap_eV": 5.51, "r2scan_rvv10_gap_without_spin_orbit_coupling_eV": 4.32, "spin_orbit_coupling_included": true, "bare_ionisation_energy_eV": 6.62, "bare_electron_affinity_eV": 1.11}, "film": {"formula": "SiSe2", "space_group": "Ibam", "lattice_lengths_A": [6.008, 9.642, 5.851], "face": "(100)", "cells_in_the_ending": 1, "outer_planes_before_relaxing": "Se₂, Si₂ at 1.3 Å, Se₂ at 2.6 Å", "on_the_relaxed_bare_face": "each element's outermost atom lies at a depth of 0.0 Å for Se and 1.3 Å for Si", "note": "The lattice lengths are the unstrained crystal's, and the bare levels the strained film's.", "hse06_gap_eV": 2.66, "r2scan_rvv10_gap_without_spin_orbit_coupling_eV": 2.04, "spin_orbit_coupling_included": true, "bare_ionisation_energy_eV": 6.14, "bare_electron_affinity_eV": 3.48}, "fit": "1 cell of SiSe₂(100) on 2 of BaGeO₃(001), with [001] along [010], in 52.4 Å² and 96 atoms; the film is strained by −2.6% and −4.7% in the plane and +4.2% along its normal", "values": {"valence_offset_eV": 0.67, "conduction_offset_eV": -2.18, "work_of_separation_J_per_m2": 0.21, "shortest_distance_across_A": 3.06, "interface_dipole_eV": 0.19, "alignment": "straddling (type I), with the lower conduction edge in SiSe₂ and the higher valence edge in SiSe₂"}, "standard_errors": {}, "definitions": {"valence_offset_eV": "The film's valence edge less the substrate's.", "conduction_offset_eV": "The film's conduction edge less the substrate's.", "work_of_separation_J_per_m2": "The energy to part the interface into two relaxed slabs, with the film still strained.", "shortest_distance_across_A": "The shortest distance between an atom of the substrate and one of the film.", "interface_dipole_eV": "How far joining raises the film's levels against the substrate's, from where a common vacuum level puts them."}, "search": ["the learned potential PET-MAD, with D3's dispersion, relaxed 32 placings, and has a work of separation of 0.24 J/m² for this one", "BaGeO₃ ends, before relaxing and in one cell of its face, in O, Ba at 0.5 Å, GeO at 1.2 Å, O at 1.6 Å", "SiSe₂ ends, before relaxing and in one cell of its face, in Se₂, Si₂ at 1.3 Å, Se₂ at 2.6 Å"], "other_endings": [], "bonding": "shortest distance across 3.06 Å (Se–O, the film's atom first); contacts within 1.17 times their covalent radii and 0.7 Å of both atoms' shortest: Se–Ba 1.9 per nm² at 3.48 Å", "structure": {"cell_A": [[0.0, 5.7, 0.0], [-9.187, 0.0, 0.0], [0.0, 0.0, 51.2]], "symbols": "O Ba O Ge O O Ge O Ba O O Ba O Ge O O Ge O Ba O O Ba O Ge O O Ge O Ba O O Ba O Ge O O Ge O Ba O O Ba O Ge O O Ge O Ba O O Ba O Ge O O Ge O Ba O Se Se Si Si Se Se Se Se Si Si Se Se Se Se Si Si Se Se Se Se Si Si Se Se Se Se Si Si Se Se Se Se Si Si Se Se", "substrate_atoms": 60, "positions_from_the_learned_potential_A": [[-3.52, 5.24, 6.67], [-1.29, 1.01, 7.07], [-3.52, 2.3, 7.6], [-3.81, 3.98, 7.79], [-1.01, 4.01, 8.12], [-3.31, 4.43, 9.49], [-1.53, 4.56, 9.75], [-1.24, 0.57, 9.84], [-3.6, 1.8, 10.56], [-1.19, 3.5, 11.06], [-3.42, 0.64, 12.93], [-1.04, 4.67, 13.41], [-3.4, 3.45, 14.06], [-3.11, 1.75, 14.21], [-1.32, 1.65, 14.53], [-3.62, 1.2, 15.85], [-0.81, 1.1, 16.17], [-1.1, 5.1, 16.32], [-3.34, 3.88, 16.97], [-1.13, 2.21, 17.45], [-3.5, 5.04, 19.31], [-1.31, 1.05, 19.83], [-3.54, 2.27, 20.54], [-3.85, 3.97, 20.62], [-1.03, 4.12, 20.89], [-3.33, 4.54, 22.24], [-1.54, 4.55, 22.59], [-1.24, 0.53, 22.79], [-3.6, 1.83, 23.34], [-1.26, 3.29, 23.7], [-8.11, 5.24, 6.67], [-5.88, 1.01, 7.07], [-8.11, 2.3, 7.6], [-8.4, 3.98, 7.79], [-5.61, 4.01, 8.12], [-7.91, 4.43, 9.49], [-6.13, 4.56, 9.75], [-5.83, 0.57, 9.84], [-8.19, 1.8, 10.56], [-5.78, 3.5, 11.06], [-8.02, 0.64, 12.93], [-5.63, 4.67, 13.41], [-7.99, 3.45, 14.06], [-7.7, 1.75, 14.21], [-5.92, 1.65, 14.53], [-8.21, 1.2, 15.85], [-5.4, 1.1, 16.17], [-5.69, 5.1, 16.32], [-7.93, 3.88, 16.97], [-5.72, 2.21, 17.45], [-8.09, 5.05, 19.32], [-5.9, 1.05, 19.83], [-8.15, 2.27, 20.52], [-8.44, 3.98, 20.62], [-5.62, 4.09, 20.88], [-7.91, 4.52, 22.25], [-6.11, 4.58, 22.58], [-5.82, 0.57, 22.69], [-8.2, 1.82, 23.31], [-5.78, 3.37, 23.73], [-4.12, 4.39, 44.53], [-1.66, 1.54, 44.51], [-2.9, 2.97, 43.25], [-2.9, 0.11, 43.25], [-1.69, 4.39, 41.96], [-4.13, 1.54, 41.98], [-8.68, 1.53, 41.31], [-6.29, 4.39, 41.3], [-7.49, 0.11, 39.99], [-7.48, 2.96, 40.01], [-6.31, 1.54, 38.68], [-8.66, 4.38, 38.69], [-4.06, 4.38, 38.21], [-1.72, 1.54, 38.2], [-2.89, 2.96, 36.87], [-2.89, 0.11, 36.89], [-1.72, 4.39, 35.55], [-4.07, 1.53, 35.56], [-8.65, 1.53, 35.08], [-6.31, 4.39, 35.07], [-7.48, 0.11, 33.74], [-7.49, 2.96, 33.76], [-6.31, 1.54, 32.42], [-8.66, 4.38, 32.43], [-4.06, 4.38, 31.95], [-1.72, 1.54, 31.94], [-2.89, 2.96, 30.62], [-2.89, 0.11, 30.64], [-1.71, 4.39, 29.31], [-4.08, 1.53, 29.32], [-8.75, 1.55, 28.63], [-6.29, 4.38, 28.72], [-7.49, 0.1, 27.43], [-7.51, 2.99, 27.4], [-6.25, 1.54, 26.17], [-8.73, 4.42, 26.11]], "relaxed_positions_A": [[-3.52, 5.24, 6.67], [-1.29, 1.01, 7.07], [-3.52, 2.3, 7.6], [-3.81, 3.98, 7.79], [-1.01, 4.01, 8.12], [-3.31, 4.43, 9.49], [-1.53, 4.56, 9.75], [-1.24, 0.57, 9.84], [-3.6, 1.8, 10.56], [-1.19, 3.5, 11.06], [-3.42, 0.64, 12.93], [-1.04, 4.67, 13.41], [-3.4, 3.45, 14.06], [-3.11, 1.75, 14.21], [-1.32, 1.65, 14.53], [-3.62, 1.2, 15.85], [-0.81, 1.1, 16.17], [-1.1, 5.1, 16.32], [-3.34, 3.88, 16.97], [-1.13, 2.21, 17.45], [-3.51, 5.04, 19.32], [-1.31, 1.03, 19.82], [-3.54, 2.26, 20.54], [-3.84, 3.97, 20.62], [-1.02, 4.11, 20.9], [-3.32, 4.53, 22.25], [-1.53, 4.56, 22.59], [-1.23, 0.54, 22.78], [-3.59, 1.82, 23.32], [-1.25, 3.31, 23.72], [-8.11, 5.24, 6.67], [-5.88, 1.01, 7.07], [-8.11, 2.3, 7.6], [-8.4, 3.98, 7.79], [-5.61, 4.01, 8.12], [-7.91, 4.43, 9.49], [-6.13, 4.56, 9.75], [-5.83, 0.57, 9.84], [-8.19, 1.8, 10.56], [-5.78, 3.5, 11.06], [-8.02, 0.64, 12.93], [-5.63, 4.67, 13.41], [-7.99, 3.45, 14.06], [-7.7, 1.75, 14.21], [-5.92, 1.65, 14.53], [-8.21, 1.2, 15.85], [-5.4, 1.1, 16.17], [-5.69, 5.1, 16.32], [-7.93, 3.88, 16.97], [-5.72, 2.21, 17.45], [-8.1, 5.06, 19.32], [-5.9, 1.04, 19.82], [-8.14, 2.27, 20.51], [-8.43, 3.97, 20.62], [-5.62, 4.08, 20.9], [-7.91, 4.51, 22.25], [-6.11, 4.58, 22.59], [-5.83, 0.57, 22.7], [-8.19, 1.82, 23.27], [-5.78, 3.38, 23.76], [-4.13, 4.4, 44.51], [-1.67, 1.55, 44.49], [-2.91, 2.97, 43.23], [-2.91, 0.12, 43.23], [-1.7, 4.4, 41.94], [-4.14, 1.55, 41.95], [-8.69, 1.54, 41.28], [-6.3, 4.4, 41.28], [-7.5, 0.12, 39.97], [-7.49, 2.97, 39.98], [-6.32, 1.55, 38.66], [-8.67, 4.38, 38.66], [-4.07, 4.38, 38.18], [-1.73, 1.55, 38.18], [-2.9, 2.97, 36.85], [-2.9, 0.12, 36.87], [-1.73, 4.4, 35.53], [-4.08, 1.53, 35.54], [-8.66, 1.53, 35.06], [-6.32, 4.4, 35.05], [-7.49, 0.12, 33.72], [-7.5, 2.97, 33.74], [-6.32, 1.55, 32.4], [-8.67, 4.38, 32.41], [-4.07, 4.38, 31.93], [-1.73, 1.55, 31.92], [-2.9, 2.97, 30.59], [-2.9, 0.12, 30.61], [-1.71, 4.4, 29.29], [-4.09, 1.54, 29.29], [-8.74, 1.56, 28.67], [-6.27, 4.38, 28.72], [-7.49, 0.11, 27.44], [-7.5, 3.0, 27.4], [-6.26, 1.54, 26.15], [-8.74, 4.42, 26.13]], "largest_force_eV_per_A": 0.038}, "run_times": ["structure search with the learned potential PET-MAD and D3 (96 atoms): 270 s on 16 vCPUs (AMD EPYC).", "r²SCAN+rVV10 potentials and edges of a bulk crystal in our DFT code, 2 runs (6 to 20 atoms): 6 to 19 s each on 16 vCPUs (AMD EPYC).", "HSE06 band edges of a bulk crystal in our DFT code (20 atoms): 12 s on 60 vCPUs (AMD EPYC).", "HSE06 band edges of a bulk crystal in our DFT code (6 atoms): 11 s on 16 vCPUs (AMD EPYC).", "r²SCAN+rVV10 relaxation of a slab in our DFT code, 3 runs (36 to 96 atoms): 19 to 287 s each on 16 vCPUs (AMD EPYC).", "r²SCAN+rVV10 single point of a slab in our DFT code, 3 runs (36 to 96 atoms): 22 to 72 s each on 16 vCPUs (AMD EPYC)."]}